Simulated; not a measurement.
{"material": "Cm InGa₃N₄(010) [wurtzite (11-20)] on P6₃/mmc K₃As(10-10)", "family": "junctions of semiconductors and insulators", "design": {"substrate": "K3As", "film": "InGa3N4", "fit": 1}, "method": "One abrupt interface between two stoichiometric slabs in vacuum, at 0 K, with the film strained to the substrate. Indices are on the axes of each space group's standard setting. Each crystal was relaxed beforehand in r²SCAN+rVV10 in VASP. The learned potential PET-MAD ranked its faces and endings, and with D3 chose the arrangement, and but for magnetic metals and some other magnets set the film's thinning and inner displacements and each slab's far face, which DFT holds as they are. r²SCAN+rVV10 in our DFT code (PAW, 480 eV, dipole correction) relaxed up to 6 Å on each side of the interface, and the same atoms of each slab alone, for up to three pairs of endings. The values are those of the pair with the highest work of separation less the cost of its two cuts, which is the potential's less what the bare slabs gain in DFT. Band edges are those of the unstrained bulk crystals in HSE06, plus any spin–orbit shift from r²SCAN in VASP, lined up by the atoms' potentials in each slab's middle, and followed to the interface along any field there.", "check_against_measurements": {"summary": "The valence offsets were compared with published measurements on 103 pairs, whatever face was measured, and the conduction offsets on 40, many of them derived from measured gaps. They were 0.91 and 0.93 eV off (root mean square). Half of the valence offsets were within 0.38 eV, but 19 missed by over 1 eV, and the worst by 3.9 eV. Sorted afterwards, those with a face that is said to be made neutral by a partly filled plane, or with a warning of a field, did no better than predicting no change, and those with a gap of over 6 eV were about 1.2 eV off. The work and the dipole are unchecked. About a fifth of the library was added after this comparison: most of its magnets, ordered alloys and semimetals, every crystal of over 24 atoms, and those with Pr, Nd or a noble gas.", "properties": {"valence offset": {"bar": "missed, with a mean error in a change of 0.92 eV, against a bar of 0.35 and 1.76 for predicting no change", "least_change_taken_as_resolved": "0.95 eV"}, "conduction offset": {"bar": "missed, with a mean error in a change of 0.70 eV, against a bar of 0.35 and 1.42 for predicting no change", "least_change_taken_as_resolved": "0.95 eV"}}}, "known_limit": "Our DFT code often warns that a k-mesh, which is shifted off Γ, lacks the crystal's symmetry. For 107 bulk crystals with that warning, the HSE06 gaps were within 0.1 eV of VASP's. Its effect on the slabs is untested.", "warnings": ["InGa₃N₄ is a small ordered cell, which stands for a crystal whose mixed atoms are usually disordered. Its gap and band edges may differ from a random one's by a few tenths of an eV.", "Nothing tests how far the two crystals would react in time, or whether this interface could be grown. Other faces, endings or oxygen contents can give very different values."], "caution": "Some of these results are doubtful; see the notes after them.", "substrate": {"formula": "K3As", "space_group": "P6_3/mmc", "lattice_lengths_A": [5.755, 5.755, 10.17], "face": "(10-10)", "cells_in_the_ending": 1, "outer_planes_before_relaxing": "K, K₂As at 1.7 Å (the cut goes through a plane of K₂, and leaves it partly filled, with K)", "on_the_relaxed_bare_face": "each element's outermost atom lies at a depth of 0.0 Å for K and 1.8 Å for As", "hse06_gap_eV": 0.73, "r2scan_rvv10_gap_without_spin_orbit_coupling_eV": 0.5, "spin_orbit_coupling_included": true, "bare_ionisation_energy_eV": 2.47, "bare_electron_affinity_eV": 1.75}, "film": {"formula": "InGa3N4", "space_group": "Cm", "lattice_lengths_A": [12.058, 3.263, 5.677], "face": "(010)", "cells_in_the_ending": 1, "outer_planes_before_relaxing": "InGa₃N₄, InGa₃N₄ at 1.6 Å", "on_the_relaxed_bare_face": "each element's outermost atom lies at a depth of 0.0 Å for N, 0.1 Å for In and 0.4 Å for Ga", "note": "The lattice lengths are the unstrained crystal's, and the bare levels the strained film's.", "hse06_gap_eV": 2.19, "r2scan_rvv10_gap_without_spin_orbit_coupling_eV": 1.36, "spin_orbit_coupling_included": true, "bare_ionisation_energy_eV": 6.11, "bare_electron_affinity_eV": 3.92}, "fit": "1 cell of InGa₃N₄(010) on 1 of K₃As(10-10), with [001] along [1-210], in 58.5 Å² and 152 atoms; the film is strained by +1.4% and −4.7% in the plane and +1.2% along its normal", "values": {"valence_offset_eV": -1.75, "conduction_offset_eV": -0.3, "work_of_separation_J_per_m2": 1.0, "shortest_distance_across_A": 2.64, "interface_dipole_eV": 1.88, "alignment": "staggered (type II), with the lower conduction edge in InGa₃N₄ and the higher valence edge in K₃As"}, "standard_errors": {"valence_offset_eV": 0.2, "conduction_offset_eV": 0.2, "interface_dipole_eV": 0.2}, "definitions": {"valence_offset_eV": "The film's valence edge less the substrate's.", "conduction_offset_eV": "The film's conduction edge less the substrate's.", "work_of_separation_J_per_m2": "The energy to part the interface into two relaxed slabs, with the film still strained.", "shortest_distance_across_A": "The shortest distance between an atom of the substrate and one of the film.", "interface_dipole_eV": "How far joining raises the film's levels against the substrate's, from where a common vacuum level puts them.", "standard_errors": "Rough allowances for tied endings, a field in a slab, charge in r²SCAN's bands or a semimetal's gap on the k-mesh. They aren't statistical, and leave out the method's own error."}, "search": ["the learned potential PET-MAD, with D3's dispersion, relaxed 32 placings, and has a work of separation of 1.03 J/m² for this one", "K₃As ends, before relaxing and in one cell of its face, in K, K₂As at 1.7 Å (the cut goes through a plane of K₂, and leaves it partly filled, with K)", "InGa₃N₄ ends, before relaxing and in one cell of its face, in InGa₃N₄, InGa₃N₄ at 1.6 Å", "InGa₃N₄'s indices are on its ordered cell's axes, and its (010) is the (11-20) face of its parent wurtzite"], "other_endings": [], "bonding": "shortest distance across 2.64 Å (In–As, the film's atom first); contacts within 1.17 times their covalent radii and 0.7 Å of both atoms' shortest: In–As 1.7 per nm² at 2.64 Å, N–K 6.8 per nm² at 2.70–3.14 Å, Ga–K 6.8 per nm² at 3.02–3.54 Å, In–K 1.7 per nm² at 3.29 Å", "structure": {"cell_A": [[5.755, 0.0, 0.0], [0.0, 10.17, 0.0], [0.0, 0.0, 61.44]], "symbols": "K K K As K K As K K K K As K K As K K K K As K K As K K K K As K K As K K K K As K K As K In Ga Ga Ga N N N N In Ga Ga Ga N N N N In Ga Ga Ga N N N N In Ga Ga Ga N N N N In Ga Ga Ga N N N N In Ga Ga Ga N N N N In Ga Ga Ga N N N N In Ga Ga Ga N N N N In Ga Ga Ga N N N N In Ga Ga Ga N N N N In Ga Ga Ga N N N N In Ga Ga Ga N N N N In Ga Ga Ga N N N N In Ga Ga Ga N N N N", "substrate_atoms": 40, "positions_from_the_learned_potential_A": [[2.88, 7.63, 6.75], [5.75, 4.32, 8.35], [5.75, 0.76, 8.35], [5.75, 7.63, 8.57], [2.87, 5.91, 10.13], [2.87, 9.34, 10.14], [2.87, 2.54, 9.97], [5.75, 7.62, 11.84], [5.75, 2.54, 11.69], [2.88, 4.25, 13.42], [2.88, 0.83, 13.42], [2.88, 7.63, 13.42], [0.0, 5.92, 15.08], [0.0, 9.34, 15.08], [0.0, 2.54, 15.08], [2.88, 7.63, 16.74], [2.88, 2.54, 16.74], [5.75, 4.25, 18.41], [5.75, 0.83, 18.41], [5.75, 7.63, 18.41], [2.88, 5.92, 20.07], [2.88, 9.34, 20.07], [2.88, 2.54, 20.07], [0.0, 7.63, 21.73], [0.0, 2.54, 21.73], [2.88, 4.25, 23.39], [2.88, 0.83, 23.39], [2.88, 7.63, 23.39], [0.0, 5.92, 25.05], [0.0, 9.34, 25.05], [0.0, 2.54, 25.05], [2.87, 7.53, 26.9], [2.91, 2.15, 26.72], [5.65, 4.13, 28.05], [0.31, 0.5, 28.93], [5.73, 7.4, 28.37], [2.51, 5.82, 30.43], [3.56, 9.29, 30.6], [2.96, 2.32, 29.89], [5.48, 3.61, 31.29], [5.49, 7.54, 54.54], [3.87, 10.16, 54.21], [5.3, 2.52, 54.24], [3.8, 5.11, 54.13], [5.62, 9.58, 54.44], [3.67, 1.76, 54.69], [5.49, 4.35, 54.33], [3.51, 6.89, 54.52], [2.63, 2.38, 52.97], [0.78, 4.95, 52.81], [2.68, 7.53, 52.89], [0.77, 10.07, 52.83], [2.66, 4.47, 52.75], [0.89, 6.85, 52.93], [2.68, 9.49, 52.82], [0.61, 1.83, 52.81], [5.57, 7.48, 51.22], [3.66, 10.04, 51.14], [5.51, 2.45, 51.16], [3.62, 5.02, 51.13], [5.57, 9.59, 51.16], [3.72, 1.77, 51.24], [5.53, 4.42, 51.15], [3.51, 6.96, 51.19], [2.68, 2.41, 49.53], [0.76, 4.93, 49.53], [2.65, 7.53, 49.53], [0.73, 10.11, 49.53], [2.68, 4.51, 49.53], [0.87, 6.84, 49.53], [2.65, 9.49, 49.53], [0.64, 1.87, 49.53], [5.55, 7.49, 47.88], [3.64, 10.02, 47.88], [5.52, 2.45, 47.88], [3.61, 5.03, 47.88], [5.56, 9.6, 47.88], [3.75, 1.75, 47.88], [5.53, 4.41, 47.88], [3.51, 6.96, 47.88], [2.68, 2.41, 46.23], [0.76, 4.93, 46.23], [2.65, 7.53, 46.23], [0.73, 10.11, 46.23], [2.68, 4.51, 46.23], [0.87, 6.84, 46.23], [2.65, 9.49, 46.23], [0.64, 1.87, 46.23], [5.55, 7.49, 44.58], [3.64, 10.02, 44.58], [5.52, 2.45, 44.58], [3.61, 5.03, 44.58], [5.56, 9.6, 44.58], [3.75, 1.75, 44.58], [5.53, 4.41, 44.58], [3.51, 6.96, 44.58], [2.68, 2.41, 42.93], [0.76, 4.93, 42.93], [2.65, 7.53, 42.93], [0.73, 10.11, 42.93], [2.68, 4.51, 42.93], [0.87, 6.84, 42.93], [2.65, 9.49, 42.93], [0.64, 1.87, 42.93], [5.55, 7.49, 41.28], [3.64, 10.02, 41.28], [5.52, 2.45, 41.28], [3.61, 5.03, 41.28], [5.56, 9.6, 41.28], [3.75, 1.75, 41.28], [5.53, 4.41, 41.28], [3.51, 6.96, 41.28], [2.68, 2.41, 39.63], [0.76, 4.93, 39.63], [2.65, 7.53, 39.63], [0.73, 10.11, 39.63], [2.68, 4.51, 39.63], [0.87, 6.84, 39.63], [2.65, 9.49, 39.63], [0.64, 1.87, 39.63], [5.55, 7.49, 37.98], [3.64, 10.02, 37.98], [5.52, 2.45, 37.98], [3.61, 5.03, 37.98], [5.56, 9.6, 37.98], [3.75, 1.75, 37.98], [5.53, 4.41, 37.98], [3.51, 6.96, 37.98], [2.7, 2.37, 36.24], [0.8, 4.95, 36.42], [2.64, 7.55, 36.38], [0.75, 10.12, 36.39], [2.71, 4.49, 36.35], [0.85, 6.86, 36.26], [2.66, 9.51, 36.33], [0.64, 1.87, 36.32], [5.5, 7.48, 34.55], [3.67, 10.1, 34.68], [5.55, 2.42, 34.64], [3.69, 4.95, 34.71], [5.55, 9.57, 34.74], [3.73, 1.82, 34.46], [5.59, 4.39, 34.74], [3.51, 6.9, 34.75], [2.73, 2.41, 32.57], [1.13, 5.05, 33.52], [2.41, 7.6, 33.4], [0.95, 0.09, 33.41], [2.82, 4.5, 33.06], [0.84, 6.77, 32.84], [2.62, 9.42, 33.16], [0.69, 1.85, 33.03]], "relaxed_positions_A": [[2.88, 7.63, 6.75], [5.75, 4.32, 8.35], [5.75, 0.76, 8.35], [5.75, 7.63, 8.57], [2.87, 5.91, 10.13], [2.87, 9.34, 10.14], [2.87, 2.54, 9.97], [5.75, 7.62, 11.84], [5.75, 2.54, 11.69], [2.88, 4.25, 13.42], [2.88, 0.83, 13.42], [2.88, 7.63, 13.42], [0.0, 5.92, 15.08], [0.0, 9.34, 15.08], [0.0, 2.54, 15.08], [2.88, 7.63, 16.74], [2.88, 2.54, 16.74], [5.75, 4.25, 18.41], [5.75, 0.83, 18.41], [5.75, 7.63, 18.41], [2.88, 5.92, 20.07], [2.88, 9.34, 20.07], [2.88, 2.54, 20.07], [0.0, 7.63, 21.73], [0.0, 2.54, 21.73], [2.88, 4.25, 23.39], [2.88, 0.83, 23.39], [2.88, 7.63, 23.39], [0.0, 5.92, 25.05], [0.0, 9.34, 25.05], [0.0, 2.54, 25.05], [2.84, 7.55, 26.85], [2.89, 2.2, 26.71], [5.63, 4.14, 28.01], [0.25, 0.53, 28.81], [5.7, 7.4, 28.43], [2.51, 5.85, 30.36], [3.48, 9.27, 30.54], [2.95, 2.33, 29.91], [5.52, 3.62, 31.24], [5.49, 7.55, 54.55], [3.87, 10.16, 54.22], [5.3, 2.53, 54.24], [3.8, 5.12, 54.14], [5.62, 9.58, 54.45], [3.67, 1.76, 54.7], [5.49, 4.36, 54.33], [3.52, 6.89, 54.52], [2.63, 2.39, 52.97], [0.78, 4.96, 52.82], [2.69, 7.53, 52.89], [0.77, 10.08, 52.84], [2.66, 4.48, 52.76], [0.89, 6.86, 52.93], [2.68, 9.5, 52.82], [0.61, 1.84, 52.82], [5.57, 7.49, 51.23], [3.66, 10.04, 51.15], [5.51, 2.46, 51.17], [3.62, 5.03, 51.14], [5.57, 9.59, 51.17], [3.72, 1.78, 51.25], [5.53, 4.42, 51.16], [3.52, 6.96, 51.2], [2.68, 2.41, 49.54], [0.76, 4.94, 49.54], [2.65, 7.54, 49.54], [0.73, 10.12, 49.54], [2.69, 4.52, 49.54], [0.87, 6.84, 49.54], [2.65, 9.5, 49.54], [0.64, 1.88, 49.54], [5.55, 7.5, 47.89], [3.64, 10.03, 47.89], [5.52, 2.45, 47.89], [3.61, 5.03, 47.89], [5.56, 9.6, 47.89], [3.75, 1.76, 47.89], [5.53, 4.41, 47.89], [3.51, 6.96, 47.89], [2.68, 2.41, 46.24], [0.76, 4.94, 46.24], [2.65, 7.54, 46.24], [0.73, 10.12, 46.24], [2.69, 4.52, 46.24], [0.87, 6.84, 46.24], [2.65, 9.5, 46.24], [0.64, 1.88, 46.24], [5.55, 7.5, 44.59], [3.64, 10.03, 44.59], [5.52, 2.45, 44.59], [3.61, 5.03, 44.59], [5.56, 9.6, 44.59], [3.75, 1.76, 44.59], [5.53, 4.41, 44.59], [3.51, 6.96, 44.59], [2.68, 2.41, 42.94], [0.76, 4.94, 42.94], [2.65, 7.54, 42.94], [0.73, 10.12, 42.94], [2.69, 4.52, 42.94], [0.87, 6.84, 42.94], [2.65, 9.5, 42.94], [0.64, 1.88, 42.94], [5.55, 7.5, 41.29], [3.64, 10.03, 41.29], [5.52, 2.45, 41.29], [3.61, 5.03, 41.29], [5.56, 9.6, 41.29], [3.75, 1.76, 41.29], [5.53, 4.41, 41.29], [3.51, 6.96, 41.29], [2.68, 2.41, 39.64], [0.76, 4.94, 39.63], [2.65, 7.54, 39.64], [0.73, 10.12, 39.64], [2.69, 4.52, 39.64], [0.87, 6.84, 39.64], [2.65, 9.5, 39.64], [0.64, 1.88, 39.64], [5.55, 7.5, 37.98], [3.64, 10.03, 37.98], [5.52, 2.45, 37.98], [3.61, 5.03, 37.98], [5.56, 9.6, 37.98], [3.75, 1.76, 37.98], [5.53, 4.41, 37.98], [3.51, 6.96, 37.98], [2.71, 2.37, 36.23], [0.81, 4.96, 36.42], [2.64, 7.56, 36.38], [0.75, 10.12, 36.39], [2.71, 4.48, 36.37], [0.86, 6.87, 36.28], [2.66, 9.52, 36.35], [0.64, 1.87, 36.34], [5.52, 7.49, 34.54], [3.67, 10.09, 34.67], [5.55, 2.42, 34.65], [3.69, 4.95, 34.72], [5.55, 9.58, 34.75], [3.74, 1.82, 34.47], [5.59, 4.39, 34.77], [3.53, 6.9, 34.77], [2.76, 2.41, 32.54], [1.13, 5.05, 33.52], [2.43, 7.58, 33.39], [0.96, 0.1, 33.39], [2.83, 4.49, 33.08], [0.85, 6.77, 32.85], [2.62, 9.41, 33.18], [0.72, 1.87, 33.07]], "largest_force_eV_per_A": 0.038}, "notes_on_the_results": {"warnings": ["K₃As's bare levels, and so the dipole, are those of its partly filled plane, and may be far from a real surface's. So may the line-up, where the crystals hardly bond.", "In r²SCAN's narrower gaps the two crystals' bands overlap, so charge that passes between them may make the offsets too small."]}, "run_times": ["structure search with the learned potential PET-MAD and D3 (152 atoms): 439 s on 16 vCPUs (AMD EPYC).", "r²SCAN+rVV10 potentials and edges of a bulk crystal in our DFT code, 2 runs (8 atoms): 5 to 13 s each on 16 vCPUs (AMD EPYC).", "HSE06 band edges of a bulk crystal in our DFT code, 2 runs (8 atoms): 9 s each on 16 vCPUs (AMD EPYC, Intel Xeon).", "r²SCAN+rVV10 relaxation of a slab in our DFT code, 3 runs (40 to 152 atoms): 53 to 1,192 s each on 16 vCPUs (Intel Xeon).", "r²SCAN+rVV10 single point of a slab in our DFT code, 3 runs (40 to 152 atoms): 34 to 220 s each on 16 vCPUs (Intel Xeon)."]}